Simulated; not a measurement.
{"step": "NH3* + Cl* → NH2* + HCl*", "face": "TiSi(210)", "method": "r²SCAN+rVV10 single points in two plane-wave PAW programs, our DFT code and VASP 6.6.1 (at 600 eV, mostly on its GW or hard potentials, with real-space projectors and from a rough start in RPBE), on a saddle and the minima on its two sides, as rev-vdW-DF2 made them from a learned potential's path. They share the slab of 64 atoms, the k-mesh and the smearing. Both values are without spin, so that they can be compared. rev-vdW-DF2 found no moment at the saddle, though r²SCAN may have a lower, magnetic state. The minima needn't be the lowest states of the reactants and products, and a star marks what is adsorbed. This tests the programs, and says nothing of the functional's own error.", "bonded": {"before": "N to 1 Ti; Cl to 1 Ti", "top": "N to 1 Ti; Cl to 1 Ti", "after": "N to 1 Ti; Cl to 1 Ti"}, "top_above_the_minimum_before_it_eV": {"our DFT code": 1.994, "VASP": 1.983, "difference": "0.011 eV, 0.6% of their mean size"}, "top_above_the_minimum_after_it_eV": {"our DFT code": 0.027, "VASP": 0.026, "difference": "0.001 eV, of values near zero"}, "run_times": ["r²SCAN+rVV10 single point on a slab in our DFT code, with a search for lower electronic states, 3 runs (69 atoms): 73 to 347 s each on 16 vCPUs (AMD EPYC, Intel Xeon)."]}